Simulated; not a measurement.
{"formula": "Mn5S6", "space_group": "P-31c", "property": "magnetic ground state among collinear orders", "method": {"name": "r²SCAN", "program": "dft", "known_error": "On metals of V to Ni other than oxides and halides in our tests, it told rightly whether a magnet has a net moment or is an antiferromagnet in 82 of 96, made strong magnets' net moments 14% too large on average, and gave moments to 13 of 22 that have no magnetic order. Its competing phases and elements may have used any of our builds. Put on one zero, their energies agreed within 0.13 meV per atom in nine of ten, but about one magnetic run in fifty ended in another state."}, "notes": ["The moments are spins alone, and a site's is that within a sphere whose radius is about 0.4 of its atom's shortest bond.", "A label such as Mn1 counts that element's sites, in the structure's order.", "Plain r²SCAN's moments in the antiferromagnetic metals that we tested were about right where the measured ones are large, but 1 to 2 μB too high where those are about 2 μB or less. Plain r²SCAN also gives moments, small or large, to many metals that have no magnetic order.", "Without a U, r²SCAN can turn an insulating sulfide or selenide with moments into a metal, as r²SCAN did GaV₄S₈ in our tests, though most such metals had no gap in HSE06 either.", "r²SCAN's large moments on Mn made several metals' volumes over 5% too large in our tests."], "caution": "Some of these results are doubtful; see the notes after them.", "values": {"magnetic_order": "antiferromagnetic", "kind_of_order_is_decided_in_this_method": false, "net_moment_μB_per_formula_unit": 0.0, "site_moments_μB": {"Mn1": [4.11, -4.11], "Mn2": [3.87, -3.87], "Mn3": [4.05, -4.05], "Mn4": [4.02, -4.02], "S": 0.0}, "list_of_orders": [{"order": "spins opposed in all of the Mn1–Mn2 pairs at 2.97 Å, none of the Mn3–Mn4 pairs at 3.22 Å, all of the Mn1–Mn3 pairs at 3.61 Å, none of the Mn2–Mn3 pairs at 4.67 Å and all of the Mn1–Mn4 pairs at 4.84 Å", "energy_meV_per_magnetic_atom": -59}, {"order": "spins opposed in all of the Mn1–Mn2 pairs at 2.97 Å, all of the Mn3–Mn4 pairs at 3.22 Å, all of the Mn1–Mn3 pairs at 3.61 Å, none of the Mn2–Mn3 pairs at 4.67 Å and none of the Mn1–Mn4 pairs at 4.84 Å", "energy_meV_per_magnetic_atom": -53}, {"order": "spins opposed in all of the Mn1–Mn2 pairs at 2.97 Å, half of the Mn3–Mn4 pairs at 3.22 Å, all of the Mn1–Mn3 pairs at 3.61 Å, none of the Mn2–Mn3 pairs at 4.67 Å and half of the Mn1–Mn4 pairs at 4.84 Å", "energy_meV_per_magnetic_atom": -51}, {"order": "the ground state's order (spins opposed in all of the Mn1–Mn2 pairs at 2.97 Å, all of the Mn3–Mn4 pairs at 3.22 Å, 2/3 of the Mn1–Mn3 pairs at 3.61 Å, 1/3 of the Mn2–Mn3 pairs at 4.67 Å and 1/3 of the Mn1–Mn4 pairs at 4.84 Å)", "energy_meV_per_magnetic_atom": -50}, {"order": "parallel spins", "energy_meV_per_magnetic_atom": 0}]}, "structure": {"cell": {"a": 6.178, "c": 11.762}, "sites": [["Mn", "2a", 0, 0, 0.25], ["Mn", "2b", 0, 0, 0], ["Mn", "2c", "1/3", "2/3", 0.25], ["Mn", "4f", "1/3", "2/3", 0.5136], ["S", "12i", 0.0133, 0.3362, 0.1215]], "relaxed_in": "r²SCAN", "starting_structure": "a guess, made by putting other elements into another crystal's structure, and relaxing or resizing it with learned potentials"}, "ground_state": {"method": "r²SCAN", "program": "dft", "energy_above_hull_meV_per_atom": 43}, "notes_on_the_results": {"notes": ["By their coarse meshes of k-points, the list's energies can be several meV off.", "The magnetic order is undecided, since the lowest states are too close to rank with confidence. One of them has a net moment of 5.0 μB per formula unit, and the values are for another. Spins are opposed in all of the Mn1–Mn2 pairs at 2.94 Å and in all of the Mn3–Mn4 pairs at 3.10 Å.", "This is the lowest state found from 80 collinear starts. The list's distances and energies, per Mn, are from rougher runs with fewer k-points, on the structure relaxed from parallel spins. With the two compared states relaxed and with the full k-points, this state lies 78 meV per Mn below parallel spins. The order that is lowest in the list ends 12.4 meV per Mn above this one. The list leaves out further states, from −50 up.", "This order drops a symmetry axis through the Mn ions, whose partly filled d level can then take a filling of its orbitals that parallel spins may have missed. So its difference from parallel spins may not be a coupling of the spins, and the order is in doubt.", "In its magnetic order, a distortion strains the crystal by up to 1.9% and shifts atoms by up to 0.07 Å, which is averaged out in the structure that is given. Before that averaging, Mn2 has 6 S (2 at 2.42, 2 at 2.48 and 2 at 2.57 Å); Mn4 has 6 S at 2.43 to 2.63 Å; Mn1 has 6 S (2 at 2.52, 2 at 2.53 and 2 at 2.57 Å)."]}}